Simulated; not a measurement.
{"series": "Grain boundaries in Si (diamond): symmetric tilt about [11-2]", "what_changes": "the tilt angle, which is 0° on (1-10)", "about": "These values are gathered from the members' own records, and the series may have further members that aren't given here. A pair of members is compared in the methods that have both. The methods disagree on it if two put it in opposite orders, each by more than any stated margin, and it's otherwise too close to tell if one is within that margin. Signs are counted likewise. A percentage is null where the mean size is within the margin. Agreement between methods doesn't show that they're right.", "quantities": [{"quantity": "the boundary's energy, in J/m²", "methods_and_checks": [{"for": ["23.1°, Σ75 (7-51)[11-2] symmetric tilt boundary", "27.5°, Σ53 (6-41)[11-2] symmetric tilt boundary", "44.4°, Σ21 (4-21)[11-2] symmetric tilt boundary", "52.2°, Σ31 (7-32)[11-2] symmetric tilt boundary", "63.0°, Σ11 (113)[1-10] symmetric tilt boundary", "72.6°, Σ77 (8-23)[11-2] symmetric tilt boundary", "78.5°, Σ15 (5-12)[11-2] symmetric tilt boundary", "85.1°, Σ59 (7-13)[11-2] symmetric tilt boundary", "101.5°, Σ5 (210)[001] symmetric tilt boundary", "117.0°, Σ33 (714)[11-2] symmetric tilt boundary", "122.9°, Σ35 (513)[11-2] symmetric tilt boundary", "135.6°, Σ7 (321)[-111] symmetric tilt boundary", "143.8°, Σ83 (735)[11-2] symmetric tilt boundary", "149.6°, Σ29 (423)[11-2] symmetric tilt boundary", "156.9°, Σ25 (534)[11-2] symmetric tilt boundary", "161.4°, Σ77 (645)[11-2] symmetric tilt boundary"], "about": "DFT at 0 K in the DFT code, on the lowest form that a search with potentials found, but for any that was set aside. r²SCAN relaxed it, and HSE06 and PBEsol are single points, scaled to their own bulk volumes. The parted faces keep the boundary's repeat, with no larger reconstruction, and may keep part of the boundary. A larger repeat or a further search may find a weaker cut. Our energies of semiconductors' boundaries have no lab check, as we found no usable measurement in Si or Ge."}, {"for": ["180°, Σ3 (111)[1-10] symmetric tilt boundary"], "about": "DFT at 0 K in the DFT code, on the lowest form that a search with potentials found, but for any that was set aside. r²SCAN relaxed it, and HSE06 and PBEsol are single points, scaled to their own bulk volumes. The parted faces keep the boundary's repeat, or a small multiple of it, with no larger reconstruction, and may keep part of the boundary. A larger repeat or a further search may find a weaker cut. Our energies of semiconductors' boundaries have no lab check, as we found no usable measurement in Si or Ge."}], "members": [{"member": "23.1°, Σ75 (7-51)[11-2] symmetric tilt boundary", "note": "On average its cut runs about 2 Å to one side of the boundary's plane, so one face may keep most or all of the boundary.", "r²SCAN": 0.507, "HSE06": 0.498, "PBEsol": 0.43}, {"member": "27.5°, Σ53 (6-41)[11-2] symmetric tilt boundary", "note": "The grains are distorted even in their middles (an atom's neighbours lie up to 0.15 Å from their places), so the two boundaries interact. ", "r²SCAN": 0.552, "HSE06": 0.546, "PBEsol": 0.472}, {"member": "44.4°, Σ21 (4-21)[11-2] symmetric tilt boundary", "r²SCAN": 0.769, "HSE06": 0.754, "PBEsol": 0.666}, {"member": "52.2°, Σ31 (7-32)[11-2] symmetric tilt boundary", "note": "The grains are distorted even in their middles (an atom's neighbours lie up to 0.18 Å from their places), so the two boundaries interact. ", "r²SCAN": 0.806, "HSE06": 0.792, "PBEsol": 0.689}, {"member": "63.0°, Σ11 (113)[1-10] symmetric tilt boundary", "r²SCAN": 0.454, "HSE06": 0.425, "PBEsol": 0.368}, {"member": "72.6°, Σ77 (8-23)[11-2] symmetric tilt boundary", "r²SCAN": 0.787, "HSE06": 0.777, "PBEsol": 0.676}, {"member": "78.5°, Σ15 (5-12)[11-2] symmetric tilt boundary", "note": "The grains are distorted even in their middles (an atom's neighbours lie up to 0.14 Å from their places), so the two boundaries interact. ", "r²SCAN": 0.812, "HSE06": 0.808, "PBEsol": 0.698}, {"member": "85.1°, Σ59 (7-13)[11-2] symmetric tilt boundary", "r²SCAN": 0.772, "HSE06": 0.76, "PBEsol": 0.654}, {"member": "101.5°, Σ5 (210)[001] symmetric tilt boundary", "r²SCAN": 0.424, "HSE06": 0.404, "PBEsol": 0.338}, {"member": "117.0°, Σ33 (714)[11-2] symmetric tilt boundary", "note": "The grains are distorted even in their middles (an atom's neighbours lie up to 0.14 Å from their places), so the two boundaries interact. ", "r²SCAN": 0.602, "HSE06": 0.596, "PBEsol": 0.512}, {"member": "122.9°, Σ35 (513)[11-2] symmetric tilt boundary", "r²SCAN": 0.454, "HSE06": 0.445, "PBEsol": 0.384}, {"member": "135.6°, Σ7 (321)[-111] symmetric tilt boundary", "r²SCAN": 0.728, "HSE06": 0.718, "PBEsol": 0.621}, {"member": "143.8°, Σ83 (735)[11-2] symmetric tilt boundary", "r²SCAN": 0.866, "HSE06": 0.867, "PBEsol": 0.761}, {"member": "149.6°, Σ29 (423)[11-2] symmetric tilt boundary", "r²SCAN": 0.788, "HSE06": 0.775, "PBEsol": 0.687}, {"member": "156.9°, Σ25 (534)[11-2] symmetric tilt boundary", "r²SCAN": 0.846, "HSE06": 0.841, "PBEsol": 0.738}, {"member": "161.4°, Σ77 (645)[11-2] symmetric tilt boundary", "note": "The grains are distorted even in their middles (an atom's neighbours lie up to 0.15 Å from their places), so the two boundaries interact. ", "r²SCAN": 0.838, "HSE06": 0.834, "PBEsol": 0.714}, {"member": "180°, Σ3 (111)[1-10] symmetric tilt boundary", "r²SCAN": 0.018, "HSE06": 0.025, "PBEsol": 0.006}], "agreement": {"margin": 0.02, "all methods": {"on_each_member's_sign": {"agree": 16, "disagree": 0, "too_close_to_tell": 1}, "on_each_pair's_order": {"agree": 122, "disagree": 0, "too_close_to_tell": 14}}, "HSE06 against r²SCAN": {"on_each_member's_sign": {"agree": 16, "disagree": 0, "too_close_to_tell": 1}, "on_each_pair's_order": {"agree": 124, "disagree": 0, "too_close_to_tell": 12}, "mean_difference": -0.00929, "mean_absolute_difference_as_percent_of_the_mean_size": 1.6, "mean_absolute_difference_in_changes_between_members_as_percent_of_their_mean_size": 3.8}, "PBEsol against r²SCAN": {"on_each_member's_sign": {"agree": 16, "disagree": 0, "too_close_to_tell": 1}, "on_each_pair's_order": {"agree": 122, "disagree": 0, "too_close_to_tell": 14}, "mean_difference": -0.0946, "mean_absolute_difference_as_percent_of_the_mean_size": 14.6, "mean_absolute_difference_in_changes_between_members_as_percent_of_their_mean_size": 11.4}}}, {"quantity": "the work of separation, in J/m²", "methods_and_checks": [{"for": ["23.1°, Σ75 (7-51)[11-2] symmetric tilt boundary", "27.5°, Σ53 (6-41)[11-2] symmetric tilt boundary", "44.4°, Σ21 (4-21)[11-2] symmetric tilt boundary", "52.2°, Σ31 (7-32)[11-2] symmetric tilt boundary", "63.0°, Σ11 (113)[1-10] symmetric tilt boundary", "72.6°, Σ77 (8-23)[11-2] symmetric tilt boundary", "78.5°, Σ15 (5-12)[11-2] symmetric tilt boundary", "85.1°, Σ59 (7-13)[11-2] symmetric tilt boundary", "101.5°, Σ5 (210)[001] symmetric tilt boundary", "117.0°, Σ33 (714)[11-2] symmetric tilt boundary", "122.9°, Σ35 (513)[11-2] symmetric tilt boundary", "135.6°, Σ7 (321)[-111] symmetric tilt boundary", "143.8°, Σ83 (735)[11-2] symmetric tilt boundary", "149.6°, Σ29 (423)[11-2] symmetric tilt boundary", "156.9°, Σ25 (534)[11-2] symmetric tilt boundary", "161.4°, Σ77 (645)[11-2] symmetric tilt boundary"], "about": "DFT at 0 K in the DFT code, on the lowest form that a search with potentials found, but for any that was set aside. r²SCAN relaxed it, and HSE06 and PBEsol are single points, scaled to their own bulk volumes. The parted faces keep the boundary's repeat, with no larger reconstruction, and may keep part of the boundary. A larger repeat or a further search may find a weaker cut. Our energies of semiconductors' boundaries have no lab check, as we found no usable measurement in Si or Ge."}, {"for": ["180°, Σ3 (111)[1-10] symmetric tilt boundary"], "about": "DFT at 0 K in the DFT code, on the lowest form that a search with potentials found, but for any that was set aside. r²SCAN relaxed it, and HSE06 and PBEsol are single points, scaled to their own bulk volumes. The parted faces keep the boundary's repeat, or a small multiple of it, with no larger reconstruction, and may keep part of the boundary. A larger repeat or a further search may find a weaker cut. Our energies of semiconductors' boundaries have no lab check, as we found no usable measurement in Si or Ge."}], "members": [{"member": "23.1°, Σ75 (7-51)[11-2] symmetric tilt boundary", "note": "On average its cut runs about 2 Å to one side of the boundary's plane, so one face may keep most or all of the boundary.", "r²SCAN": 2.96, "HSE06": 2.99, "PBEsol": 2.8}, {"member": "27.5°, Σ53 (6-41)[11-2] symmetric tilt boundary", "note": "The grains are distorted even in their middles (an atom's neighbours lie up to 0.15 Å from their places), so the two boundaries interact. ", "r²SCAN": 2.87, "HSE06": 2.9, "PBEsol": 2.7}, {"member": "44.4°, Σ21 (4-21)[11-2] symmetric tilt boundary", "r²SCAN": 2.48, "HSE06": 2.49, "PBEsol": 2.37}, {"member": "52.2°, Σ31 (7-32)[11-2] symmetric tilt boundary", "note": "The grains are distorted even in their middles (an atom's neighbours lie up to 0.18 Å from their places), so the two boundaries interact. ", "r²SCAN": 2.47, "HSE06": 2.48, "PBEsol": 2.36}, {"member": "63.0°, Σ11 (113)[1-10] symmetric tilt boundary", "r²SCAN": 2.76, "HSE06": 2.74, "PBEsol": 2.6}, {"member": "72.6°, Σ77 (8-23)[11-2] symmetric tilt boundary", "r²SCAN": 2.3, "HSE06": 2.3, "PBEsol": 2.19}, {"member": "78.5°, Σ15 (5-12)[11-2] symmetric tilt boundary", "note": "The grains are distorted even in their middles (an atom's neighbours lie up to 0.14 Å from their places), so the two boundaries interact. ", "r²SCAN": 2.32, "HSE06": 2.34, "PBEsol": 2.21}, {"member": "85.1°, Σ59 (7-13)[11-2] symmetric tilt boundary", "r²SCAN": 2.56, "HSE06": 2.59, "PBEsol": 2.48}, {"member": "101.5°, Σ5 (210)[001] symmetric tilt boundary", "r²SCAN": 2.96, "HSE06": 2.96, "PBEsol": 2.79}, {"member": "117.0°, Σ33 (714)[11-2] symmetric tilt boundary", "note": "The grains are distorted even in their middles (an atom's neighbours lie up to 0.14 Å from their places), so the two boundaries interact. ", "r²SCAN": 2.76, "HSE06": 2.8, "PBEsol": 2.61}, {"member": "122.9°, Σ35 (513)[11-2] symmetric tilt boundary", "r²SCAN": 2.96, "HSE06": 3.0, "PBEsol": 2.86}, {"member": "135.6°, Σ7 (321)[-111] symmetric tilt boundary", "r²SCAN": 2.62, "HSE06": 2.64, "PBEsol": 2.48}, {"member": "143.8°, Σ83 (735)[11-2] symmetric tilt boundary", "r²SCAN": 2.56, "HSE06": 2.58, "PBEsol": 2.44}, {"member": "149.6°, Σ29 (423)[11-2] symmetric tilt boundary", "r²SCAN": 2.48, "HSE06": 2.53, "PBEsol": 2.4}, {"member": "156.9°, Σ25 (534)[11-2] symmetric tilt boundary", "r²SCAN": 2.36, "HSE06": 2.4, "PBEsol": 2.25}, {"member": "161.4°, Σ77 (645)[11-2] symmetric tilt boundary", "note": "The grains are distorted even in their middles (an atom's neighbours lie up to 0.15 Å from their places), so the two boundaries interact. ", "r²SCAN": 2.35, "HSE06": 2.42, "PBEsol": 2.4}, {"member": "180°, Σ3 (111)[1-10] symmetric tilt boundary", "r²SCAN": 2.9, "HSE06": 2.92, "PBEsol": 2.72}], "agreement": {"margin": 0.04, "all methods": {"on_each_member's_sign": {"agree": 17, "disagree": 0}, "on_each_pair's_order": {"agree": 115, "disagree": 0, "too_close_to_tell": 21}}, "HSE06 against r²SCAN": {"on_each_member's_sign": {"agree": 17, "disagree": 0}, "on_each_pair's_order": {"agree": 122, "disagree": 0, "too_close_to_tell": 14}, "mean_difference": 0.0241, "mean_absolute_difference_as_percent_of_the_mean_size": 1.0, "mean_absolute_difference_in_changes_between_members_as_percent_of_their_mean_size": 8.6}, "PBEsol against r²SCAN": {"on_each_member's_sign": {"agree": 17, "disagree": 0}, "on_each_pair's_order": {"agree": 116, "disagree": 0, "too_close_to_tell": 20}, "mean_difference": -0.118, "mean_absolute_difference_as_percent_of_the_mean_size": 4.7, "mean_absolute_difference_in_changes_between_members_as_percent_of_their_mean_size": 19.3}}}, {"quantity": "the excess volume, in Å³/Å²", "methods_and_checks": [{"for": ["23.1°, Σ75 (7-51)[11-2] symmetric tilt boundary", "27.5°, Σ53 (6-41)[11-2] symmetric tilt boundary", "44.4°, Σ21 (4-21)[11-2] symmetric tilt boundary", "52.2°, Σ31 (7-32)[11-2] symmetric tilt boundary", "63.0°, Σ11 (113)[1-10] symmetric tilt boundary", "72.6°, Σ77 (8-23)[11-2] symmetric tilt boundary", "78.5°, Σ15 (5-12)[11-2] symmetric tilt boundary", "85.1°, Σ59 (7-13)[11-2] symmetric tilt boundary", "101.5°, Σ5 (210)[001] symmetric tilt boundary", "117.0°, Σ33 (714)[11-2] symmetric tilt boundary", "122.9°, Σ35 (513)[11-2] symmetric tilt boundary", "135.6°, Σ7 (321)[-111] symmetric tilt boundary", "143.8°, Σ83 (735)[11-2] symmetric tilt boundary", "149.6°, Σ29 (423)[11-2] symmetric tilt boundary", "156.9°, Σ25 (534)[11-2] symmetric tilt boundary", "161.4°, Σ77 (645)[11-2] symmetric tilt boundary"], "about": "DFT at 0 K in the DFT code, on the lowest form that a search with potentials found, but for any that was set aside. r²SCAN relaxed it, and HSE06 and PBEsol are single points, scaled to their own bulk volumes. The parted faces keep the boundary's repeat, with no larger reconstruction, and may keep part of the boundary. A larger repeat or a further search may find a weaker cut. Our energies of semiconductors' boundaries have no lab check, as we found no usable measurement in Si or Ge."}, {"for": ["180°, Σ3 (111)[1-10] symmetric tilt boundary"], "about": "DFT at 0 K in the DFT code, on the lowest form that a search with potentials found, but for any that was set aside. r²SCAN relaxed it, and HSE06 and PBEsol are single points, scaled to their own bulk volumes. The parted faces keep the boundary's repeat, or a small multiple of it, with no larger reconstruction, and may keep part of the boundary. A larger repeat or a further search may find a weaker cut. Our energies of semiconductors' boundaries have no lab check, as we found no usable measurement in Si or Ge."}], "members": [{"member": "23.1°, Σ75 (7-51)[11-2] symmetric tilt boundary", "note": "On average its cut runs about 2 Å to one side of the boundary's plane, so one face may keep most or all of the boundary.", "r²SCAN": 0.04}, {"member": "27.5°, Σ53 (6-41)[11-2] symmetric tilt boundary", "note": "The grains are distorted even in their middles (an atom's neighbours lie up to 0.15 Å from their places), so the two boundaries interact. ", "r²SCAN": 0.06}, {"member": "44.4°, Σ21 (4-21)[11-2] symmetric tilt boundary", "r²SCAN": 0.18}, {"member": "52.2°, Σ31 (7-32)[11-2] symmetric tilt boundary", "note": "The grains are distorted even in their middles (an atom's neighbours lie up to 0.18 Å from their places), so the two boundaries interact. ", "r²SCAN": 0.2}, {"member": "63.0°, Σ11 (113)[1-10] symmetric tilt boundary", "r²SCAN": 0.49}, {"member": "72.6°, Σ77 (8-23)[11-2] symmetric tilt boundary", "r²SCAN": 0.25}, {"member": "78.5°, Σ15 (5-12)[11-2] symmetric tilt boundary", "note": "The grains are distorted even in their middles (an atom's neighbours lie up to 0.14 Å from their places), so the two boundaries interact. ", "r²SCAN": 0.2}, {"member": "85.1°, Σ59 (7-13)[11-2] symmetric tilt boundary", "r²SCAN": 0.05}, {"member": "101.5°, Σ5 (210)[001] symmetric tilt boundary", "r²SCAN": 0.03}, {"member": "117.0°, Σ33 (714)[11-2] symmetric tilt boundary", "note": "The grains are distorted even in their middles (an atom's neighbours lie up to 0.14 Å from their places), so the two boundaries interact. ", "r²SCAN": 0.06}, {"member": "122.9°, Σ35 (513)[11-2] symmetric tilt boundary", "r²SCAN": 0.1}, {"member": "135.6°, Σ7 (321)[-111] symmetric tilt boundary", "r²SCAN": 0.06}, {"member": "143.8°, Σ83 (735)[11-2] symmetric tilt boundary", "r²SCAN": 0.19}, {"member": "149.6°, Σ29 (423)[11-2] symmetric tilt boundary", "r²SCAN": 0.16}, {"member": "156.9°, Σ25 (534)[11-2] symmetric tilt boundary", "r²SCAN": 0.11}, {"member": "161.4°, Σ77 (645)[11-2] symmetric tilt boundary", "note": "The grains are distorted even in their middles (an atom's neighbours lie up to 0.15 Å from their places), so the two boundaries interact. ", "r²SCAN": 0.11}, {"member": "180°, Σ3 (111)[1-10] symmetric tilt boundary", "r²SCAN": 0.02}]}]}